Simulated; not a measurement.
{"formula": "La2InN3", "space_group": "C2/c", "property": "orbital make-up of the electronic states", "method": {"name": "r²SCAN, with Löwdin's projections of the states", "program": "our DFT code", "known_error": "In our tests on 61 crystals, our DFT code and VASP agreed within 0.05 eV on a centre and 1 point on a share nine times in ten, but another choice of orbitals often changes a share by 10 to 60% of itself, and typically moves a centre by 0.1 eV, or by 0.3 for an early metal's d and 0.7 for a metal's p."}, "notes": ["Our DFT code projects the states on free atoms' orbitals, made orthogonal by Löwdin's method, and our own script averages over energy, so counts and shares are approximate.", "A shell's centre is the mean energy of the middle 80% of its filled states, over all its element's atoms, and its marks are the means around their 10% and 90% points. Its count includes its share of the bonds, so a formally empty shell has one too.", "Energies are from the valence-band top, and states are counted down to −12 eV, or −17 for In 5s. A shell may have gaps between its marks, so its centre is a mean and needn't be a level. Weight in a distant band can pull a mark far out, and the centre too.", "The shares of the highest filled and the lowest empty state are means over any states that are degenerate with them. Those within 0.3 eV can differ, since a flatter band nearby can outweigh that state.", "The rest of the states lies in shells that aren't named, such as most elements' outer s, or in no orbital, as between the atoms. Most metals' empty p shells aren't projected on, so their neighbours' counts and shares take in part of that weight.", "The d shell of La is wide enough to take in part of the neighbours' states, so its weight in the filled states can be too high.", "The f shell of La is empty in the free atom, so its count is mixed in from other states, and its weight in the filled states depends much on the projection.", "r²SCAN puts the empty f levels of La too low, so their share of the lowest empty states can be too high.", "These states are calculated without spin–orbit coupling, which would split In 5p.", "The remaining notes are on the crystal's structure and ground state.", "The gap in r²SCAN is typically 20 to 30% too narrow, by our tests."], "caution": "Some of these results are doubtful; see the notes after them.", "values": {"filled_shells": {"La 5d": {"electrons_per_atom": 1.5, "centre_eV": -2.04, "lower_mark_eV": -8.0, "upper_mark_eV": -0.6}, "La 4f": {"electrons_per_atom": 0.2, "centre_eV": -1.04, "lower_mark_eV": -4.5, "upper_mark_eV": -0.2}, "In 5s": {"electrons_per_atom": 0.8, "centre_eV": -6.42, "lower_mark_eV": -14.5, "upper_mark_eV": -3.4}, "In 5p": {"electrons_per_atom": 1.2, "centre_eV": -3.68, "lower_mark_eV": -11.4, "upper_mark_eV": -1.2}, "N 2p": {"electrons_per_atom": 4.0, "centre_eV": -1.38, "lower_mark_eV": -3.3, "upper_mark_eV": -0.3}}, "shares_within_0.3_eV_of_the_valence_band_top_percent": {"N 2p": 83, "La 4f": 6, "La 5d": 5, "In 5p": 1, "the rest": 5}, "shares_within_0.3_eV_of_the_conduction_band_bottom_percent": {"La 5d": 57, "N 2p": 16, "La 4f": 8, "In 5p": 6, "In 5s": 2, "the rest": 10}, "shares_of_the_highest_filled_state_percent": {"N 2p": 85, "La 4f": 7, "La 5d": 4, "the rest": 4}, "shares_of_the_lowest_empty_state_percent": {"La 5d": 37, "N 2p": 19, "La 4f": 7, "In 5p": 7, "In 5s": 5, "the rest": 26}}, "structure": {"cell": {"a": 5.991, "b": 11.255, "c": 12.42, "beta": 94.38}, "sites": [["La", "8f", 0.2175, 0.1112, 0.4254], ["La", "8f", 0.2311, 0.2064, 0.8561], ["In", "8f", 0.2189, 0.497, 0.3391], ["N", "4e", 0, 0.6227, 0.25], ["N", "4e", 0, 0.9662, 0.25], ["N", "8f", 0.148, 0.3155, 0.3845], ["N", "8f", 0.1854, 0.1073, 0.023]], "relaxed_in": "r²SCAN", "starting_structure": "a guess, made by putting other elements into another crystal's structure, and relaxing or resizing it with learned potentials"}, "ground_state": {"method": "r²SCAN", "program": "our DFT code", "energy_above_hull_meV_per_atom": 40, "magnetic_order": "none"}, "notes_on_the_results": {"notes": ["What a shell has below the lowest energy that is counted, as in the 2s bands of N, O and F, is left out, so its count can be short. That limit may run through a band here, so the marks and centres of In 5p may depend on it."]}, "run_times": {"this_property": ["Our DFT code, r²SCAN single point with density of states (24 atoms, 75 k-points, 605-point k-mesh for the density of states): 78 s on 16 vCPUs (AMD EPYC)."]}}